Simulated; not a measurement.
{"formula": "CuCoZrS4", "space_group": "Imma", "property": "Seebeck coefficient against doping and temperature", "of": {"carriers": "electrons"}, "method": {"name": "Boltzmann equation at a constant relaxation time, on r²SCAN's bands with spin–orbit coupling", "program": "The DFT code and BoltzTraP2 26.3.1", "known_error": "In our tests on 18 doped crystals with gaps under 1 eV in r²SCAN, it missed 76 measured coefficients by 24 μV/K in the median, and nine in ten by under 100."}, "notes": ["BoltzTraP2 interpolated the bands from 334 k-points that symmetry leaves distinct, and misses further points near the edges by about 3 meV.", "The undoped values hang on the gap, and the coefficient above all on the assumption that electrons and holes have the same relaxation time.", "Each mass is that of one parabolic band with as many electrons and the same conductivity or Seebeck coefficient. Those are of the electrons alone, and count the undoped crystal's own among them.", "The values without an axis are for grains of all orientations side by side.", "While one sign of carrier conducts, the coefficient depends on how the relaxation time changes with energy, and not on its length. The second set of values has scattering in proportion to the density of states, which in doped crystals missed measurements by more, nearly always falling short, and sometimes had the wrong sign.", "Doping only moves the Fermi level in the static crystal's bands, which is crude at 10²¹ per cm³. Phonon drag and polarons are left out, and whether the crystal can be so doped or so heated isn't calculated.", "The remaining notes are on the crystal's structure and ground state.", "r²SCAN puts Cu's and Ag's filled d levels too high, so such a compound's gap is typically 0.6 to 1.1 eV too narrow, and can close."], "caution": "Some of these results are doubtful; see the notes after them.", "structure": {"cell": {"a": 7.125, "b": 7.084, "c": 9.916}, "sites": [["Cu", "4e", 0, 0.25, 0.6193], ["Co", "4a", 0, 0, 0], ["Zr", "4c", 0.25, 0.25, 0.25], ["S", "8h", 0, -0.0029, 0.2359], ["S", "8i", 0.2181, 0.25, 0.9937]], "relaxed_in": "r²SCAN", "starting_structure": "a guess, made by putting other elements into a structure that a learned potential had relaxed, and scaling its cell"}, "values": {"net_doping_per_cm3": [1e+18, 1e+19, 1e+20, 1e+21], "seebeck_coefficient_microvolt_per_K": {"300 K": [-536, -381, -196, -75], "600 K": [-54, -180, -286, -134], "900 K": [-38, -57, -191, -169]}, "seebeck_coefficient_with_scattering_by_density_of_states_microvolt_per_K": {"300 K": [-482, -319, -140, -19], "600 K": [-60, -157, -210, -58], "900 K": [-27, -41, -136, -95]}, "seebeck_coefficient_by_axis_microvolt_per_K": {"a": {"300 K": [-519, -382, -199, -82], "600 K": [18, -120, -291, -146], "900 K": [8, -12, -167, -179]}, "b": {"300 K": [-546, -382, -199, -75], "600 K": [-99, -217, -292, -138], "900 K": [-76, -94, -216, -176]}, "c": {"300 K": [-543, -378, -192, -69], "600 K": [-108, -217, -275, -116], "900 K": [-65, -82, -195, -146]}}, "conductivity_over_relaxation_time_1e18_per_ohm_m_s": {"300 K": [0.036, 0.34, 3.3, 28], "600 K": [0.66, 0.73, 3.0, 25], "900 K": [3.1, 3.1, 4.0, 22]}, "conductivity_over_relaxation_time_by_axis_1e18_per_ohm_m_s": {"a": {"300 K": [0.037, 0.34, 3.3, 30], "600 K": [0.8, 0.84, 3.1, 28], "900 K": [3.9, 3.9, 4.6, 25]}, "b": {"300 K": [0.036, 0.34, 3.3, 29], "600 K": [0.61, 0.7, 3.0, 26], "900 K": [2.9, 3.0, 4.0, 23]}, "c": {"300 K": [0.036, 0.34, 3.3, 26], "600 K": [0.56, 0.65, 2.8, 22], "900 K": [2.5, 2.5, 3.3, 18]}}, "undoped_seebeck_coefficient_microvolt_per_K": {"300 K": -54, "600 K": -38, "900 K": -36}, "undoped_seebeck_coefficient_with_scattering_by_density_of_states_microvolt_per_K": {"300 K": -94, "600 K": -47, "900 K": -26}, "undoped_seebeck_coefficient_by_axis_microvolt_per_K": {"a": {"300 K": 91, "600 K": 34, "900 K": 10}, "b": {"300 K": -154, "600 K": -83, "900 K": -73}, "c": {"300 K": -158, "600 K": -93, "900 K": -63}}, "undoped_conductivity_over_relaxation_time_1e18_per_ohm_m_s": {"300 K": 0.012, "600 K": 0.65, "900 K": 3.1}, "undoped_conductivity_over_relaxation_time_by_axis_1e18_per_ohm_m_s": {"a": {"300 K": 0.014, "600 K": 0.8, "900 K": 3.9}, "b": {"300 K": 0.01, "600 K": 0.6, "900 K": 2.9}, "c": {"300 K": 0.01, "600 K": 0.55, "900 K": 2.5}}, "undoped_carriers_of_each_sign_per_cm3": {"300 K": 1.8e+17, "600 K": 1.2e+19, "900 K": 6.9e+19}, "fermi_level_above_the_conduction_band_bottom_eV": {"300 K": [-0.11, -0.05, 0.02, 0.16], "600 K": [-0.15, -0.13, -0.04, 0.13], "900 K": [-0.15, -0.15, -0.1, 0.09]}, "conductivity_mass_in_electron_masses": {"300 K": [0.82, 0.83, 0.85, 0.99], "600 K": [0.95, 0.95, 0.97, 1.1], "900 K": [1.2, 1.2, 1.2, 1.3]}, "seebeck_mass_in_electron_masses": {"300 K": [1.9, 1.9, 2.0, 2.6], "600 K": [2.3, 2.3, 2.3, 2.6], "900 K": [2.4, 2.4, 2.4, 2.5]}, "highest_power_factor_over_relaxation_time_1e10_W_per_m_K2_s": {"300 K": 16, "600 K": 46, "900 K": 62}, "doping_at_that_power_factor_per_cm3": {"300 K": 1e+21, "600 K": 1e+21, "900 K": 1e+21}, "seebeck_coefficient_at_that_power_factor_microvolt_per_K": {"300 K": -75, "600 K": -134, "900 K": -169}, "with_a_coefficient_of_at_least_100_microvolt_per_K": {"highest_power_factor_over_relaxation_time_1e10_W_per_m_K2_s": {"300 K": 15}, "doping_at_that_power_factor_per_cm3": {"300 K": 5e+20}, "seebeck_coefficient_at_that_power_factor_microvolt_per_K": {"300 K": -102}}, "gap_of_these_bands_eV": 0.31}, "ground_state": {"method": "r²SCAN", "program": "dft", "energy_above_hull_meV_per_atom": 71, "magnetic_order": "none"}, "notes_on_the_results": {"notes": ["The undoped crystal's own electrons and holes change the coefficient by 10 μV/K or more up to 10¹⁸ per cm³ at 300 K, up to 10²⁰ at 600 K and up to 10²⁰ at 900 K, and the second set's often at heavier doping and lower temperature too. Those values hang on the gap, and on giving electrons and holes the same relaxation time. r²SCAN usually makes a gap too narrow.", "The bands have a gap of 0.31 eV, against a gap of 0.31 eV without spin–orbit coupling.", "Within 0.3 eV of their bottom, the conduction bands have minima at a point near k = (0.54, 0.46, 0) (4 valleys), at Γ (one valley, 0.12 eV higher), at a point near k = (0, 0.11, 1) (2 valleys, 0.15 eV higher), at the zone-boundary point k = (0, 0, 1) (one valley, 0.22 eV higher) and further off at other points. Here k is in the reciprocal axes of the conventional cell. Valleys with a barrier of under 15 meV between them count as one.", "The highest power factor is sought among the dopings of 10¹⁷ to 10²¹ per cm³ that give the coefficient the carriers' own sign, and leave the Fermi level within 0.5 eV of the gap. At 300, 600 and 900 K it is still rising at one of those limits. At 300 K its coefficient is under 100 μV/K in size, so the carriers' own conduction of heat would leave a poor thermoelectric."]}, "run_times": {"this_property": ["r²SCAN+SOC single point with band energies, 4 runs (14 atoms, 4×4×4 k-mesh): from 14 s (bands at 28 k-points) to 79 s (bands at 153 k-points) on 16 vCPUs (Intel Xeon), summing to 3.0 min.", "BoltzTraP2, band interpolation and Boltzmann transport (14 atoms, 12 bands, 334 irreducible k-points): 12 s on 4 vCPUs (Intel Xeon).", "BoltzTraP2, band interpolation and search for valleys (14 atoms, 12 bands, 334 irreducible k-points): 10 s on 4 vCPUs (Intel Xeon).", "Together these used 49 vCPU-minutes."]}}